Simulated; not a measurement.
{"formula": "Y11Pt4Zn9", "space_group": "Cmmm", "property": "plasma frequency and Fermi velocity", "method": {"name": "r²SCAN", "program": "The DFT code and BoltzTraP2 26.3.1", "known_error": "In our tests on 28 metals, its plasma frequencies missed the measured ones by 13% in the median and were mostly too high, most of all in the magnets Fe and FeSn, at 1.7 and 2.6 times the measured."}, "notes": ["BoltzTraP2 interpolated the bands from 1274 irreducible k-points. The sums over the Fermi surface are at 300 K, without spin–orbit coupling. The plasma frequency is Drude's, unscreened. All electrons are taken to have one mean free path λ, which isn't calculated. Correlations that make electrons heavier are left out."], "structure": {"cell": {"a": 13.908, "b": 20.891, "c": 3.636}, "sites": [["Y", "2a", 0, 0, 0], ["Y", "4g", 0.2804, 0, 0], ["Y", "4i", 0, 0.1699, 0], ["Y", "4i", 0, 0.3628, 0], ["Y", "8p", 0.243, 0.1703, 0], ["Pt", "8q", 0.1484, 0.4042, 0.5], ["Zn", "2c", 0.5, 0, 0.5], ["Zn", "8q", 0.1057, 0.262, 0.5], ["Zn", "8q", 0.1326, 0.0763, 0.5]], "relaxed_in": "r²SCAN", "starting_structure": "a guess, made by putting other elements into a known structure and scaling its cell"}, "values": {"plasma_frequency_eV": 2.82, "rms_fermi_velocity_1e5_m_per_s": 3.15, "resistivity_times_mean_free_path_1e-16_ohm_m2": 21.5, "lowest_plasma_frequency_eV": 2.0, "highest_plasma_frequency_eV": 3.72, "resistivity_times_mean_free_path_along_best_axis_1e-16_ohm_m2": 13.9, "resistivity_times_mean_free_path_along_worst_axis_1e-16_ohm_m2": 36.4}, "ground_state": {"method": "r²SCAN", "program": "dft", "energy_above_hull_meV_per_atom": 48, "magnetic_order": "none"}, "notes_on_the_results": {"notes": ["The plasma frequency is 3.72 eV along c, 2.44 along b and 2.00 along a, with a root mean square of 2.82. On their own k-mesh, these sums have 0.67 states per eV and atom at the Fermi level.", "The resistivity times λ is 13.9 × 10⁻¹⁶ Ω m² along c, 24.9 along b and 36.4 along a, with a harmonic mean of 21.5."]}, "run_times": {"this_property": ["r²SCAN single point with band energies, 10 runs (24 atoms, 108 k-points): from 30 s (bands at 36 k-points) to 4.0 min (bands at 320 k-points) on 16 vCPUs (Intel Xeon), summing to 22 min.", "BoltzTraP2, band interpolation and Boltzmann transport, 5 runs (24 atoms, 16 bands): from 5 s (192 irreducible k-points) to 13 s (1,274 irreducible k-points) on 4 vCPUs (AMD EPYC), summing to 37 s.", "Together these used 5.8 vCPU-hours."]}}